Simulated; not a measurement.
{"material": "P2₁ HfZrO₄(001) [ferroelectric hafnia (100)] on Ia-3 Lu₂O₃(100)", "family": "junctions of semiconductors and insulators", "design": {"substrate": "Lu2O3", "film": "HfZrO4 P2_1", "fit": 1}, "method": "One abrupt interface between two stoichiometric slabs in vacuum, at 0 K, with the film strained to the substrate. Indices are on the axes of each space group's standard setting. Each crystal was relaxed beforehand in r²SCAN+rVV10 in VASP. The learned potential PET-MAD ranked its faces and endings, and with D3 chose the arrangement, and but for magnetic metals and some other magnets set the film's thinning and inner displacements and each slab's far face, which DFT holds as they are. r²SCAN+rVV10 in our DFT code (PAW, 480 eV, dipole correction) relaxed up to 6 Å on each side of the interface, and the same atoms of each slab alone, for up to three pairs of endings. The values are those of the pair with the highest work of separation less the cost of its two cuts, which is the potential's less what the bare slabs gain in DFT. Band edges are those of the unstrained bulk crystals in HSE06, plus any spin–orbit shift from r²SCAN in VASP, lined up by the atoms' potentials in each slab's middle, and followed to the interface along any field there.", "check_against_measurements": {"summary": "The valence offsets were compared with published measurements on 103 pairs, whatever face was measured, and the conduction offsets on 40, many of them derived from measured gaps. They were 0.91 and 0.93 eV off (root mean square). Half of the valence offsets were within 0.38 eV, but 19 missed by over 1 eV, and the worst by 3.9 eV. Sorted afterwards, those with a face that is said to be made neutral by a partly filled plane, or with a warning of a field, did no better than predicting no change, and those with a gap of over 6 eV were about 1.2 eV off. The work and the dipole are unchecked. About a fifth of the library was added after this comparison: most of its magnets, ordered alloys and semimetals, every crystal of over 24 atoms, and those with Pr, Nd or a noble gas.", "properties": {"valence offset": {"bar": "missed, with a mean error in a change of 0.92 eV, against a bar of 0.35 and 1.76 for predicting no change", "least_change_taken_as_resolved": "0.95 eV"}, "conduction offset": {"bar": "missed, with a mean error in a change of 0.70 eV, against a bar of 0.35 and 1.42 for predicting no change", "least_change_taken_as_resolved": "0.95 eV"}}}, "warnings": ["The 4f electrons of Lu are held in the core, as for a trivalent atom, by pslibrary's PAW files with an added f projector that was set by agreement with VASP.", "Only those faces of Lu₂O₃ that have small cells were tried, so it may have one of lower energy.", "HfZrO₄ is a small ordered cell, which stands for a crystal whose mixed atoms are usually disordered. Its gap and band edges may differ from a random one's by a few tenths of an eV.", "Nothing tests whether the two crystals would react, or whether this interface could be grown. Other faces, endings or oxygen contents can give very different values."], "caution": "Some of these results are doubtful; see the notes after them.", "substrate": {"formula": "Lu2O3", "space_group": "Ia-3", "face": "(100)", "cells_in_the_ending": 1, "outer_planes_before_relaxing": "O₂, Lu₂ at 1.2 Å, Lu₂ at 1.6 Å, O₆ at 2.4 Å", "hse06_gap_eV": 5.72, "r2scan_rvv10_gap_without_spin_orbit_coupling_eV": 4.64, "spin_orbit_coupling_included": true, "bare_ionisation_energy_eV": 7.8, "bare_electron_affinity_eV": 2.09}, "film": {"formula": "HfZrO4", "space_group": "P2_1", "face": "(001)", "cells_in_the_ending": 1, "outer_planes_before_relaxing": "O, O at 0.5 Å, Hf at 1.0 Å, Hf at 1.4 Å", "note": "The lattice lengths are the unstrained crystal's, and the bare levels the strained film's.", "hse06_gap_eV": 5.72, "r2scan_rvv10_gap_without_spin_orbit_coupling_eV": 4.6, "spin_orbit_coupling_included": true, "bare_ionisation_energy_eV": 8.75, "bare_electron_affinity_eV": 3.03}, "fit": "4 cells of HfZrO₄(001) on 1 of Lu₂O₃(100), with [010] along [001], in 104.8 Å² and 352 atoms; the film is strained by +1.6% and +1.2% in the plane and −0.8% along its normal", "values": {"valence_offset_eV": -0.78, "conduction_offset_eV": -0.77, "work_of_separation_J_per_m2": 2.08, "shortest_distance_across_A": 2.08, "interface_dipole_eV": 0.17, "alignment": "staggered (type II), with the lower conduction edge in HfZrO₄ and the higher valence edge in Lu₂O₃"}, "standard_errors": {}, "definitions": {"valence_offset_eV": "The film's valence edge less the substrate's.", "conduction_offset_eV": "The film's conduction edge less the substrate's.", "work_of_separation_J_per_m2": "The energy to part the interface into two relaxed slabs, with the film still strained.", "shortest_distance_across_A": "The shortest distance between an atom of the substrate and one of the film.", "interface_dipole_eV": "How far joining raises the film's levels against the substrate's, from where a common vacuum level puts them."}, "search": ["the learned potential PET-MAD, with D3's dispersion, relaxed 120 placings of 4 pairs of endings, and has a work of separation of 2.15 J/m² for this one", "Lu₂O₃ ends, before relaxing and in one cell of its face, in O₂, Lu₂ at 1.2 Å, Lu₂ at 1.6 Å, O₆ at 2.4 Å", "HfZrO₄ ends, before relaxing and in one cell of its face, in O, O at 0.5 Å, Hf at 1.0 Å, Hf at 1.4 Å", "HfZrO₄'s indices are on its ordered cell's axes, and its (001) is the (100) face of its parent ferroelectric hafnia", "HfZrO₄ is chiral, and the search may have laid it in either hand"], "other_endings": ["in the same DFT with HfZrO₄ ending in O, O at 0.5 Å, Zr at 1.1 Å, Zr at 1.4 Å, which ranks 0.07 J/m² behind: valence offset −0.68 eV, conduction offset −0.67 eV, dipole +0.03 eV and work of separation 2.02 J/m² (its joined cell's furthest atom, of O, moved 0.95 Å; less sure, for states deep in a bare slab's gap)", "in the same DFT with Lu₂O₃ ending in O, Lu₂ at 1.2 Å, Lu₂ at 1.6 Å, O₇ at 2.4 Å, which ranks 0.52 J/m² behind: valence offset −2.81 eV, conduction offset −2.81 eV, dipole +0.06 eV and work of separation 1.62 J/m² (its joined cell's furthest atom, of O, moved 0.71 Å; less sure, for states deep in a bare slab's gap)"], "bonding": "shortest distance across 2.08 Å (Hf–O, the film's atom first); contacts within 1.17 times their covalent radii and 0.7 Å of both atoms' shortest: Hf–O 3.8 per nm² at 2.08–2.15 Å, O–Lu 6.7 per nm² at 2.20–2.71 Å", "structure": {"cell_A": [[10.239, 0.0, 0.0], [0.0, 10.239, 0.0], [0.0, 0.0, 57.6]], "symbols": "O O Lu Lu Lu Lu O O O O O O O O O O Lu Lu Lu Lu Lu Lu Lu Lu O O O O O O O O O O O O Lu Lu Lu Lu Lu Lu Lu Lu O O O O O O O O O O O O Lu Lu Lu Lu Lu Lu Lu Lu O O O O O O O O O O O O Lu Lu Lu Lu Lu Lu Lu Lu O O O O O O O O O O O O Lu Lu Lu Lu Lu Lu Lu Lu O O O O O O O O O O O O Lu Lu Lu Lu Lu Lu Lu Lu O O O O O O O O O O O O Lu Lu Lu Lu Lu Lu Lu Lu O O O O O O O O O O Lu Lu Lu Lu O O O O Zr Zr O O O O Hf Hf O O O O Zr Zr O O O O Hf Hf O O O O Zr Zr O O O O Hf Hf O O O O Zr Zr O O O O Hf Hf O O O O Zr Zr O O O O Hf Hf O O O O Zr Zr O O O O Hf Hf O O O O Zr Zr O O O O Hf Hf O O O O Zr Zr O O O O Hf Hf O O O O Zr Zr O O O O Hf Hf O O O O Zr Zr O O O O Hf Hf O O O O Zr Zr O O O O Hf Hf O O O O Zr Zr O O O O Hf Hf O O O O Zr Zr O O O O Hf Hf O O O O Zr Zr O O O O Hf Hf O O O O Zr Zr O O O O Hf Hf O O O O Zr Zr O O O O Hf Hf O O", "substrate_atoms": 160, "positions_from_the_learned_potential_A": [[8.83, 6.4, 7.01], [6.52, 3.85, 7.01], [5.66, 2.55, 8.25], [9.7, 7.69, 8.25], [2.56, 0.0, 8.64], [7.68, 5.13, 8.15], [1.32, 8.5, 9.03], [9.05, 3.71, 9.31], [6.3, 6.54, 9.3], [3.8, 1.75, 9.03], [8.67, 9.15, 9.32], [6.69, 1.09, 9.32], [6.23, 3.75, 9.85], [1.27, 1.06, 9.81], [9.13, 6.49, 9.85], [3.85, 9.19, 9.81], [7.54, 7.77, 10.54], [7.82, 2.48, 10.55], [2.59, 2.45, 10.74], [2.53, 7.8, 10.74], [5.23, 0.36, 10.66], [9.99, 4.84, 10.77], [10.13, 9.89, 10.66], [5.37, 5.4, 10.77], [9.19, 1.2, 11.74], [3.98, 3.89, 11.69], [6.17, 9.04, 11.74], [1.14, 6.35, 11.69], [3.57, 1.12, 12.02], [1.54, 9.12, 12.02], [6.74, 6.27, 12.1], [8.62, 3.98, 12.1], [3.92, 6.67, 11.99], [6.39, 1.57, 12.17], [8.97, 8.68, 12.17], [1.2, 3.57, 11.99], [2.56, 5.12, 12.88], [7.68, 0.0, 12.95], [9.9, 2.55, 13.27], [0.3, 7.68, 13.26], [5.46, 7.69, 13.27], [4.81, 2.56, 13.26], [7.68, 5.12, 13.65], [2.56, 0.0, 13.61], [6.35, 3.56, 14.4], [3.89, 8.68, 14.4], [1.23, 1.56, 14.4], [9.01, 6.68, 14.4], [6.68, 9.13, 14.52], [8.68, 1.11, 14.52], [3.56, 4.01, 14.52], [1.56, 6.23, 14.52], [1.11, 9.01, 14.85], [6.23, 6.35, 14.85], [4.01, 1.23, 14.85], [9.13, 3.89, 14.85], [2.56, 2.56, 15.85], [2.56, 7.68, 15.85], [7.68, 7.68, 15.85], [7.68, 2.56, 15.85], [0.0, 5.46, 15.85], [5.12, 9.9, 15.85], [5.12, 4.78, 15.85], [0.0, 0.34, 15.85], [4.01, 6.35, 16.85], [9.13, 9.01, 16.85], [1.11, 3.89, 16.85], [6.23, 1.23, 16.85], [8.68, 6.23, 17.18], [6.68, 4.01, 17.18], [1.56, 1.11, 17.18], [3.56, 9.13, 17.18], [9.01, 1.56, 17.3], [1.23, 6.68, 17.3], [3.89, 3.56, 17.3], [6.35, 8.68, 17.3], [7.68, 0.0, 18.07], [2.56, 5.12, 18.07], [4.78, 7.68, 18.41], [5.46, 2.56, 18.41], [0.34, 2.56, 18.41], [9.9, 7.68, 18.41], [2.56, 0.0, 18.75], [7.68, 5.12, 18.75], [1.23, 8.68, 19.52], [9.01, 3.56, 19.52], [6.35, 6.68, 19.52], [3.89, 1.56, 19.52], [1.56, 4.01, 19.64], [3.56, 6.23, 19.64], [8.68, 9.13, 19.64], [6.68, 1.11, 19.64], [6.23, 3.89, 19.97], [1.11, 1.23, 19.97], [9.13, 6.35, 19.97], [4.01, 9.01, 19.97], [7.68, 7.68, 20.97], [7.68, 2.56, 20.97], [2.56, 2.56, 20.97], [2.56, 7.68, 20.97], [5.12, 0.34, 20.97], [0.0, 4.78, 20.97], [0.0, 9.9, 20.97], [5.12, 5.46, 20.97], [9.13, 1.23, 21.97], [4.01, 3.89, 21.97], [6.23, 9.01, 21.97], [1.11, 6.35, 21.97], [3.56, 1.11, 22.3], [1.56, 9.13, 22.3], [6.68, 6.23, 22.3], [8.68, 4.01, 22.3], [3.89, 6.68, 22.42], [6.35, 1.56, 22.42], [9.01, 8.68, 22.42], [1.23, 3.56, 22.42], [2.56, 5.12, 23.17], [7.68, 10.24, 23.2], [9.92, 2.56, 23.57], [0.35, 7.69, 23.57], [5.43, 7.68, 23.58], [4.77, 2.55, 23.58], [7.67, 5.12, 23.96], [2.56, 10.23, 23.9], [6.32, 3.57, 24.84], [3.87, 8.66, 24.67], [1.25, 1.56, 24.62], [9.04, 6.66, 24.82], [6.68, 9.13, 24.78], [8.68, 1.1, 24.77], [3.5, 4.0, 24.73], [1.63, 6.25, 24.72], [1.09, 9.02, 25.09], [6.23, 6.35, 25.15], [4.05, 1.21, 25.1], [9.11, 3.88, 25.14], [2.62, 2.47, 26.26], [2.51, 7.78, 26.29], [7.67, 7.84, 26.09], [7.69, 2.38, 26.09], [0.24, 5.41, 26.03], [5.07, 9.91, 26.22], [4.88, 4.82, 26.07], [0.04, 0.3, 26.17], [4.0, 6.39, 27.18], [8.99, 9.12, 27.03], [1.11, 3.83, 27.13], [6.39, 1.07, 27.05], [1.49, 1.12, 27.42], [3.66, 9.07, 27.51], [8.95, 1.62, 27.65], [1.21, 6.56, 27.46], [3.88, 3.67, 27.5], [6.42, 8.58, 27.67], [7.69, 10.22, 28.4], [2.52, 5.13, 28.47], [4.8, 7.73, 28.73], [0.36, 2.45, 28.63], [1.46, 3.82, 29.88], [3.75, 6.23, 29.98], [9.03, 6.39, 50.59], [1.49, 3.76, 50.42], [0.07, 2.46, 49.64], [2.69, 5.1, 49.51], [9.37, 4.01, 48.81], [1.36, 1.29, 48.56], [9.06, 1.34, 48.01], [1.73, 3.98, 47.71], [0.08, 5.11, 47.1], [2.66, 2.43, 46.8], [9.5, 3.48, 46.21], [1.36, 6.16, 45.82], [9.05, 6.17, 45.48], [1.9, 3.42, 45.03], [0.06, 2.42, 44.48], [2.62, 5.13, 44.17], [9.57, 4.13, 43.62], [1.35, 1.4, 43.11], [9.03, 1.4, 42.92], [1.87, 4.1, 42.42], [0.07, 5.13, 41.88], [2.63, 2.4, 41.56], [9.56, 3.44, 41.02], [1.36, 6.15, 40.53], [9.04, 6.15, 40.34], [1.9, 3.42, 39.83], [0.06, 2.42, 39.28], [2.62, 5.13, 38.96], [9.57, 4.13, 38.41], [1.35, 1.39, 37.9], [9.03, 1.4, 37.71], [1.87, 4.1, 37.21], [0.07, 5.13, 36.68], [2.63, 2.4, 36.35], [9.56, 3.44, 35.82], [1.36, 6.15, 35.36], [9.04, 6.14, 34.97], [1.84, 3.43, 34.72], [0.11, 2.45, 34.04], [2.63, 5.12, 33.86], [9.28, 3.86, 32.99], [1.27, 1.23, 32.81], [8.96, 1.22, 32.28], [1.58, 3.87, 32.35], [0.16, 4.86, 31.24], [2.49, 2.55, 31.18], [9.1, 3.49, 30.24], [1.09, 6.39, 30.29], [3.91, 6.39, 50.59], [6.61, 3.76, 50.42], [5.19, 2.46, 49.64], [7.81, 5.1, 49.51], [4.25, 4.01, 48.81], [6.48, 1.29, 48.56], [3.94, 1.34, 48.01], [6.85, 3.98, 47.71], [5.2, 5.11, 47.1], [7.78, 2.43, 46.8], [4.38, 3.48, 46.21], [6.48, 6.16, 45.82], [3.93, 6.17, 45.48], [7.02, 3.42, 45.03], [5.18, 2.42, 44.48], [7.74, 5.13, 44.17], [4.45, 4.13, 43.62], [6.47, 1.4, 43.11], [3.91, 1.4, 42.92], [6.99, 4.1, 42.42], [5.19, 5.13, 41.88], [7.75, 2.4, 41.56], [4.44, 3.44, 41.02], [6.48, 6.15, 40.53], [3.92, 6.15, 40.34], [7.02, 3.42, 39.83], [5.18, 2.42, 39.28], [7.74, 5.13, 38.96], [4.45, 4.13, 38.41], [6.47, 1.39, 37.9], [3.91, 1.4, 37.71], [6.99, 4.1, 37.21], [5.19, 5.13, 36.68], [7.75, 2.4, 36.35], [4.44, 3.44, 35.82], [6.48, 6.16, 35.33], [3.92, 6.16, 35.14], [6.95, 3.45, 34.59], [5.17, 2.48, 34.05], [7.71, 5.11, 33.65], [4.33, 4.1, 33.17], [6.42, 1.37, 32.79], [3.83, 1.33, 32.27], [6.73, 4.08, 31.85], [5.07, 5.22, 31.32], [7.68, 2.45, 31.25], [4.08, 3.63, 30.59], [6.42, 6.65, 30.13], [9.03, 1.27, 50.59], [1.49, 8.88, 50.42], [0.07, 7.58, 49.64], [2.69, 10.22, 49.51], [9.37, 9.13, 48.81], [1.36, 6.41, 48.56], [9.06, 6.46, 48.01], [1.73, 9.1, 47.71], [0.08, 10.23, 47.1], [2.66, 7.55, 46.8], [9.5, 8.6, 46.21], [1.36, 1.04, 45.82], [9.05, 1.05, 45.48], [1.9, 8.54, 45.03], [0.06, 7.54, 44.48], [2.62, 0.01, 44.17], [9.57, 9.25, 43.62], [1.35, 6.52, 43.11], [9.03, 6.52, 42.92], [1.87, 9.22, 42.42], [0.07, 0.02, 41.88], [2.63, 7.52, 41.56], [9.56, 8.56, 41.02], [1.36, 1.03, 40.53], [9.04, 1.04, 40.34], [1.9, 8.54, 39.83], [0.06, 7.54, 39.28], [2.62, 0.01, 38.96], [9.57, 9.25, 38.41], [1.35, 6.51, 37.9], [9.03, 6.52, 37.71], [1.87, 9.22, 37.21], [0.07, 0.01, 36.68], [2.63, 7.52, 36.35], [9.56, 8.56, 35.82], [1.38, 1.0, 35.36], [9.05, 1.04, 35.02], [1.86, 8.53, 34.6], [0.1, 7.52, 34.04], [2.62, 10.24, 33.76], [9.34, 8.99, 33.04], [1.34, 6.37, 32.8], [8.99, 6.27, 32.08], [1.67, 9.06, 31.95], [0.06, 10.13, 31.41], [2.54, 7.38, 31.24], [8.92, 9.1, 30.27], [1.13, 1.2, 30.26], [3.91, 1.27, 50.59], [6.61, 8.88, 50.42], [5.19, 7.58, 49.64], [7.81, 10.22, 49.51], [4.25, 9.13, 48.81], [6.48, 6.41, 48.56], [3.94, 6.46, 48.01], [6.85, 9.1, 47.71], [5.2, 10.23, 47.1], [7.78, 7.55, 46.8], [4.38, 8.6, 46.21], [6.48, 1.04, 45.82], [3.93, 1.05, 45.48], [7.02, 8.54, 45.03], [5.18, 7.54, 44.48], [7.74, 0.01, 44.17], [4.45, 9.25, 43.62], [6.47, 6.52, 43.11], [3.91, 6.52, 42.92], [6.99, 9.22, 42.42], [5.19, 0.02, 41.88], [7.75, 7.52, 41.56], [4.44, 8.56, 41.02], [6.48, 1.03, 40.53], [3.92, 1.04, 40.34], [7.02, 8.54, 39.83], [5.18, 7.54, 39.28], [7.74, 0.01, 38.96], [4.45, 9.25, 38.41], [6.47, 6.51, 37.9], [3.91, 6.52, 37.71], [6.99, 9.22, 37.21], [5.19, 0.01, 36.68], [7.75, 7.52, 36.35], [4.44, 8.56, 35.82], [6.49, 1.04, 35.35], [3.91, 1.06, 35.04], [6.97, 8.57, 34.64], [5.19, 7.54, 34.08], [7.71, 0.0, 33.77], [4.37, 9.21, 33.17], [6.47, 6.49, 32.75], [3.88, 6.52, 32.53], [6.77, 9.13, 32.07], [5.2, 10.24, 31.47], [7.75, 7.61, 31.23], [4.11, 8.9, 30.46], [6.63, 1.07, 30.19]], "relaxed_positions_A": [[8.83, 6.4, 7.01], [6.52, 3.85, 7.01], [5.66, 2.55, 8.25], [9.7, 7.69, 8.25], [2.56, 0.0, 8.64], [7.68, 5.13, 8.15], [1.32, 8.5, 9.03], [9.05, 3.71, 9.31], [6.3, 6.54, 9.3], [3.8, 1.75, 9.03], [8.67, 9.15, 9.32], [6.69, 1.09, 9.32], [6.23, 3.75, 9.85], [1.27, 1.06, 9.81], [9.13, 6.49, 9.85], [3.85, 9.19, 9.81], [7.54, 7.77, 10.54], [7.82, 2.48, 10.55], [2.59, 2.45, 10.74], [2.53, 7.8, 10.74], [5.23, 0.36, 10.66], [9.99, 4.84, 10.77], [10.13, 9.89, 10.66], [5.37, 5.4, 10.77], [9.19, 1.2, 11.74], [3.98, 3.89, 11.69], [6.17, 9.04, 11.74], [1.14, 6.35, 11.69], [3.57, 1.12, 12.02], [1.54, 9.12, 12.02], [6.74, 6.27, 12.1], [8.62, 3.98, 12.1], [3.92, 6.67, 11.99], [6.39, 1.57, 12.17], [8.97, 8.68, 12.17], [1.2, 3.57, 11.99], [2.56, 5.12, 12.88], [7.68, 0.0, 12.95], [9.9, 2.55, 13.27], [0.3, 7.68, 13.26], [5.46, 7.69, 13.27], [4.81, 2.56, 13.26], [7.68, 5.12, 13.65], [2.56, 0.0, 13.61], [6.35, 3.56, 14.4], [3.89, 8.68, 14.4], [1.23, 1.56, 14.4], [9.01, 6.68, 14.4], [6.68, 9.13, 14.52], [8.68, 1.11, 14.52], [3.56, 4.01, 14.52], [1.56, 6.23, 14.52], [1.11, 9.01, 14.85], [6.23, 6.35, 14.85], [4.01, 1.23, 14.85], [9.13, 3.89, 14.85], [2.56, 2.56, 15.85], [2.56, 7.68, 15.85], [7.68, 7.68, 15.85], [7.68, 2.56, 15.85], [0.0, 5.46, 15.85], [5.12, 9.9, 15.85], [5.12, 4.78, 15.85], [0.0, 0.34, 15.85], [4.01, 6.35, 16.85], [9.13, 9.01, 16.85], [1.11, 3.89, 16.85], [6.23, 1.23, 16.85], [8.68, 6.23, 17.18], [6.68, 4.01, 17.18], [1.56, 1.11, 17.18], [3.56, 9.13, 17.18], [9.01, 1.56, 17.3], [1.23, 6.68, 17.3], [3.89, 3.56, 17.3], [6.35, 8.68, 17.3], [7.68, 0.0, 18.07], [2.56, 5.12, 18.07], [4.78, 7.68, 18.41], [5.46, 2.56, 18.41], [0.34, 2.56, 18.41], [9.9, 7.68, 18.41], [2.56, 0.0, 18.75], [7.68, 5.12, 18.75], [1.23, 8.68, 19.52], [9.01, 3.56, 19.52], [6.35, 6.68, 19.52], [3.89, 1.56, 19.52], [1.56, 4.01, 19.64], [3.56, 6.23, 19.64], [8.68, 9.13, 19.64], [6.68, 1.11, 19.64], [6.23, 3.89, 19.97], [1.11, 1.23, 19.97], [9.13, 6.35, 19.97], [4.01, 9.01, 19.97], [7.68, 7.68, 20.97], [7.68, 2.56, 20.97], [2.56, 2.56, 20.97], [2.56, 7.68, 20.97], [5.12, 0.34, 20.97], [0.0, 4.78, 20.97], [0.0, 9.9, 20.97], [5.12, 5.46, 20.97], [9.13, 1.23, 21.97], [4.01, 3.89, 21.97], [6.23, 9.01, 21.97], [1.11, 6.35, 21.97], [3.56, 1.11, 22.3], [1.56, 9.13, 22.3], [6.68, 6.23, 22.3], [8.68, 4.01, 22.3], [3.89, 6.68, 22.42], [6.35, 1.56, 22.42], [9.01, 8.68, 22.42], [1.23, 3.56, 22.42], [2.56, 5.12, 23.13], [7.68, 10.24, 23.16], [9.92, 2.56, 23.53], [0.36, 7.69, 23.54], [5.44, 7.68, 23.54], [4.77, 2.54, 23.54], [7.67, 5.11, 23.94], [2.56, 10.24, 23.87], [6.31, 3.58, 24.82], [3.88, 8.67, 24.64], [1.25, 1.56, 24.6], [9.04, 6.66, 24.8], [6.67, 9.13, 24.74], [8.69, 1.1, 24.73], [3.5, 3.99, 24.69], [1.63, 6.25, 24.68], [1.1, 9.01, 25.07], [6.24, 6.36, 25.13], [4.03, 1.21, 25.08], [9.1, 3.87, 25.12], [2.61, 2.48, 26.19], [2.52, 7.76, 26.21], [7.66, 7.86, 26.03], [7.69, 2.36, 26.02], [0.24, 5.42, 25.98], [5.07, 9.91, 26.14], [4.87, 4.82, 26.02], [0.04, 0.31, 26.1], [3.98, 6.38, 27.14], [8.96, 9.17, 26.97], [1.12, 3.86, 27.09], [6.41, 1.04, 26.98], [1.47, 1.16, 27.36], [3.67, 9.05, 27.45], [8.93, 1.65, 27.63], [1.23, 6.56, 27.39], [3.86, 3.68, 27.43], [6.43, 8.57, 27.65], [7.69, 10.23, 28.3], [2.52, 5.13, 28.36], [4.79, 7.72, 28.63], [0.37, 2.47, 28.55], [1.48, 3.84, 29.82], [3.75, 6.22, 29.92], [9.03, 6.39, 50.53], [1.49, 3.77, 50.36], [0.07, 2.47, 49.58], [2.69, 5.1, 49.46], [9.37, 4.02, 48.76], [1.36, 1.3, 48.5], [9.05, 1.35, 47.95], [1.73, 3.98, 47.65], [0.08, 5.12, 47.04], [2.66, 2.43, 46.74], [9.5, 3.49, 46.15], [1.36, 6.17, 45.77], [9.04, 6.17, 45.42], [1.9, 3.42, 44.98], [0.06, 2.42, 44.43], [2.62, 5.14, 44.11], [9.57, 4.14, 43.56], [1.35, 1.4, 43.05], [9.03, 1.41, 42.86], [1.87, 4.1, 42.36], [0.07, 5.14, 41.83], [2.63, 2.41, 41.5], [9.56, 3.45, 40.97], [1.35, 6.15, 40.47], [9.03, 6.16, 40.28], [1.9, 3.42, 39.77], [0.06, 2.42, 39.22], [2.62, 5.14, 38.9], [9.57, 4.14, 38.35], [1.35, 1.4, 37.84], [9.03, 1.4, 37.65], [1.87, 4.1, 37.16], [0.07, 5.14, 36.62], [2.63, 2.4, 36.3], [9.56, 3.44, 35.76], [1.36, 6.15, 35.32], [9.04, 6.15, 34.92], [1.84, 3.42, 34.67], [0.12, 2.45, 33.97], [2.63, 5.11, 33.8], [9.31, 3.88, 32.95], [1.27, 1.23, 32.76], [8.96, 1.24, 32.23], [1.6, 3.86, 32.3], [0.18, 4.87, 31.2], [2.5, 2.56, 31.1], [9.11, 3.5, 30.22], [1.07, 6.42, 30.25], [3.91, 6.39, 50.53], [6.61, 3.77, 50.36], [5.19, 2.47, 49.58], [7.81, 5.1, 49.46], [4.25, 4.02, 48.76], [6.48, 1.3, 48.5], [3.93, 1.35, 47.95], [6.85, 3.98, 47.65], [5.2, 5.12, 47.04], [7.78, 2.43, 46.74], [4.38, 3.49, 46.15], [6.48, 6.17, 45.77], [3.92, 6.17, 45.42], [7.02, 3.42, 44.98], [5.18, 2.42, 44.43], [7.74, 5.14, 44.11], [4.45, 4.14, 43.56], [6.47, 1.4, 43.05], [3.91, 1.41, 42.86], [6.99, 4.1, 42.36], [5.19, 5.14, 41.83], [7.75, 2.41, 41.5], [4.44, 3.45, 40.97], [6.47, 6.15, 40.47], [3.91, 6.16, 40.28], [7.02, 3.42, 39.77], [5.18, 2.42, 39.22], [7.74, 5.14, 38.9], [4.45, 4.14, 38.35], [6.47, 1.4, 37.84], [3.91, 1.4, 37.65], [6.99, 4.1, 37.16], [5.19, 5.14, 36.62], [7.75, 2.4, 36.3], [4.44, 3.44, 35.76], [6.48, 6.15, 35.29], [3.92, 6.16, 35.09], [6.96, 3.44, 34.54], [5.17, 2.47, 33.98], [7.71, 5.1, 33.59], [4.35, 4.11, 33.13], [6.43, 1.36, 32.74], [3.83, 1.32, 32.21], [6.75, 4.07, 31.82], [5.08, 5.23, 31.26], [7.69, 2.44, 31.19], [4.11, 3.62, 30.56], [6.43, 6.63, 30.09], [9.03, 1.27, 50.53], [1.49, 8.89, 50.36], [0.07, 7.59, 49.58], [2.69, 10.22, 49.46], [9.37, 9.14, 48.76], [1.36, 6.42, 48.5], [9.05, 6.47, 47.95], [1.73, 9.1, 47.65], [0.08, 10.24, 47.04], [2.66, 7.55, 46.74], [9.5, 8.61, 46.15], [1.36, 1.05, 45.77], [9.04, 1.05, 45.42], [1.9, 8.54, 44.98], [0.06, 7.54, 44.43], [2.62, 0.02, 44.11], [9.57, 9.26, 43.56], [1.35, 6.52, 43.05], [9.03, 6.53, 42.86], [1.87, 9.22, 42.36], [0.07, 0.02, 41.83], [2.63, 7.53, 41.5], [9.56, 8.57, 40.97], [1.35, 1.03, 40.47], [9.03, 1.04, 40.28], [1.9, 8.54, 39.77], [0.06, 7.54, 39.22], [2.62, 0.02, 38.9], [9.57, 9.26, 38.35], [1.35, 6.52, 37.84], [9.03, 6.52, 37.65], [1.87, 9.22, 37.16], [0.07, 0.02, 36.62], [2.63, 7.52, 36.3], [9.56, 8.56, 35.76], [1.38, 1.0, 35.31], [9.05, 1.04, 34.97], [1.86, 8.52, 34.54], [0.1, 7.51, 33.97], [2.62, 10.23, 33.69], [9.36, 9.01, 33.0], [1.35, 6.36, 32.75], [9.0, 6.3, 32.07], [1.67, 9.06, 31.9], [0.06, 10.14, 31.34], [2.56, 7.39, 31.16], [8.91, 9.1, 30.23], [1.1, 1.22, 30.21], [3.91, 1.27, 50.53], [6.61, 8.89, 50.36], [5.19, 7.59, 49.58], [7.81, 10.22, 49.46], [4.25, 9.14, 48.76], [6.48, 6.42, 48.5], [3.93, 6.47, 47.95], [6.85, 9.1, 47.65], [5.2, 10.24, 47.04], [7.78, 7.55, 46.74], [4.38, 8.61, 46.15], [6.48, 1.05, 45.77], [3.92, 1.05, 45.42], [7.02, 8.54, 44.98], [5.18, 7.54, 44.43], [7.74, 0.02, 44.11], [4.45, 9.26, 43.56], [6.47, 6.52, 43.05], [3.91, 6.53, 42.86], [6.99, 9.22, 42.36], [5.19, 0.02, 41.83], [7.75, 7.53, 41.5], [4.44, 8.57, 40.97], [6.47, 1.03, 40.47], [3.91, 1.04, 40.28], [7.02, 8.54, 39.77], [5.18, 7.54, 39.22], [7.74, 0.02, 38.9], [4.45, 9.26, 38.35], [6.47, 6.52, 37.84], [3.91, 6.52, 37.65], [6.99, 9.22, 37.16], [5.19, 0.02, 36.62], [7.75, 7.52, 36.3], [4.44, 8.56, 35.76], [6.49, 1.03, 35.3], [3.91, 1.06, 34.99], [6.98, 8.56, 34.59], [5.2, 7.54, 34.01], [7.72, -0.0, 33.7], [4.38, 9.22, 33.12], [6.47, 6.49, 32.7], [3.88, 6.52, 32.48], [6.77, 9.12, 32.02], [5.21, 10.24, 31.4], [7.75, 7.61, 31.17], [4.14, 8.88, 30.41], [6.64, 1.05, 30.14]], "largest_force_eV_per_A": 0.045}, "notes_on_the_results": {"known_limit": "An outer plane is only partly filled on HfZrO₄(001) (which keeps O of a plane of O₂) and Lu₂O₃(100) (which keeps O₂ of a plane of O₈). Such a face's bare levels may be far from a real surface's, and so may the line-up where the crystals hardly bond. The comparison with measurements didn't count these among its partly filled polar planes. Under HfZrO₄(001), the ordered cell's planes have unlike shares of its two mixed elements, where a random alloy's are alike. So the bare levels and the values there belong to that ordering and ending, and needn't be the alloy's. Where our DFT code holds a lanthanide's 4f shell in the core, it uses pslibrary's PAW files with an added f projector. That projector was set by agreement with VASP, so a repeat in VASP isn't wholly independent. ", "warnings": ["Alone, the slab of Lu₂O₃ has states deep in its gap, as a face that isn't fully reconstructed does. Its bare levels, the dipole and the work may therefore be far from a real surface's."]}, "run_times": ["structure search with the learned potential PET-MAD and D3 (352 atoms): 2,526 s on 16 vCPUs (AMD EPYC).", "r²SCAN+rVV10 potentials and edges of a bulk crystal in our DFT code (40 atoms): 13 s on 16 vCPUs (AMD EPYC).", "HSE06 band edges of a bulk crystal in our DFT code (40 atoms): 102 s on 60 vCPUs (AMD EPYC).", "r²SCAN+rVV10 potentials and edges of a bulk crystal in our DFT code (12 atoms): 9 s on 16 vCPUs (AMD EPYC).", "HSE06 band edges of a bulk crystal in our DFT code (12 atoms): 15 s on 16 vCPUs (Intel Xeon).", "r²SCAN+rVV10 relaxation of a slab in our DFT code, 4 runs (352 atoms): 2,592 to 4,229 s each on 60 vCPUs (AMD EPYC).", "r²SCAN+rVV10 single point of a slab in our DFT code, 3 runs (352 atoms): 589 to 674 s each on 60 vCPUs (AMD EPYC).", "r²SCAN+rVV10 relaxation of a slab in our DFT code, 2 runs (160 atoms): 1,343 to 4,417 s each on 16 vCPUs (Intel Xeon).", "r²SCAN+rVV10 single point of a slab in our DFT code, 2 runs (160 atoms): 237 to 399 s each on 16 vCPUs (AMD EPYC, Intel Xeon).", "r²SCAN+rVV10 relaxation of a slab in our DFT code, 2 runs (192 atoms): 177 to 390 s each on 16 vCPUs (Intel Xeon).", "r²SCAN+rVV10 single point of a slab in our DFT code, 2 runs (192 atoms): 122 to 149 s each on 16 vCPUs (AMD EPYC, Intel Xeon)."]}